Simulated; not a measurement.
{"property": "nucleation of a metal on a surface: a small cluster, flat against heaped", "metal": "Pt", "atoms": 2, "substrate": "bare TaC(100)", "series": ["Pt clusters on bare TaC(100), by the number of atoms", "Clusters of 2 atoms on bare TaC(100), by the metal", "Clusters of 2 Pt atoms, by the substrate"], "slab": "The slab was cut from the bulk crystal, with 4 atomic layers. The lowest 2 are held at the bulk's places. Its cell has 104 atoms. ", "method": "Plane-wave PAW DFT, with a dipole correction, a 3×3 k-mesh and 0.15 eV of Gaussian smearing, from which the energies are extrapolated to none. r²SCAN+rVV10 (cutoff 570 eV) chose the structures. RPBE (420 eV) and PBEsol (420 eV) relaxed those again wherever they give a value, with no wider search. All are on r²SCAN+rVV10's lattice. In the DFT code each final energy had a search for lower electronic states with collinear spins, which doesn't try every magnetic order. There is no spin–orbit, zero-point or thermal term, and no vibrations were calculated. The free atom is in each method's lowest state, which needn't be the real atom's.", "search": "The learned potentials PET-MAD-S v1.6.0 and PET-OMat-S v1.0.0 (with D3) and a third one relaxed 350 random, grown and altered starts, and any that split or came within 4.3 Å of its periodic image was dropped. r²SCAN+rVV10 at 450 eV on a 2×2 k-mesh shifted off Γ began to relax 11 of their low structures, and went on with 4, of which 3 had the full settings. A potential also chose some of the relaxations' steps, but every structure here ends on DFT's own forces (at most 0.06 eV/Å, or 0.08 in the other relaxed methods).", "definitions": "A cluster is heaped if an atom sits on top of others, or stands over 1.2 Å above one and clearly further from the slab, so an upright one counts. Any other is called flat, and can be tilted, puckered or even three-dimensional. Either may be a saddle. One under which a bond of the slab has parted counts apart, as reacted. Reactions, alloying and defects weren't searched for. But for their difference, the energies are of the lower of flat and heaped, and a positive binding is a gain.", "known_errors": "This method missed our own marks against measurements. In r²SCAN+rVV10, dimers' binding on metals had a median error of 47% (0.09 eV; always guessing the measured median gives 34%), too strong in 6 of 14, with the right sign in 10 of 11 changes over 0.1 eV. Lone atoms' binding, nearly all on metals, had a median error of 26% (0.53 eV; always guessing the measured median gives 15%), too strong in 21 of 26, with the right sign in 48 of 62 changes over 0.1 eV. Whether the flat cluster of six is the lower gave the observed wetting in 50 of 59 pairs, and wrongly said 'wets' in 9 and 'does not wet' in 0, while guessing that metals alone are wetted gets 50. No nitride, silica or passivated face was among these. A search of twice the effort from another seed, on 25 random pairs of this sort, ended over 0.1 eV lower for 8 of 129 structures and as much higher for 1 (by at most 1.2 eV, or 11% of that one's binding against free atoms). It found 6 forms that the first hadn't, and missed 3. With a denser mesh (and a metal one layer thicker) or a wider sheet, the binding per atom of 12 clusters of four against free atoms moved by at most 0.09 eV (2%). Heaped less flat moved by at most 0.11 eV (10% of its mean size), but for one case whose new search missed the lowest heap, by 2.0 eV.", "doubts": ["Some of these results are doubtful; see the notes after them."], "energies_eV": {"heaped less flat, for the whole cluster (positive if flat is lower)": {"r²SCAN+rVV10": 1.85, "RPBE": 1.17, "PBEsol": 1.96}, "binding per atom, against lone adatoms": {"r²SCAN+rVV10": 0.35, "RPBE": 0.25, "PBEsol": 0.38}, "binding of the last atom, against a lone adatom": {"r²SCAN+rVV10": 0.7, "RPBE": 0.5, "PBEsol": 0.76}, "energy per atom over the bulk metal": {"r²SCAN+rVV10": 0.69, "RPBE": 0.43, "PBEsol": 0.64}, "binding per atom, against free atoms": {"r²SCAN+rVV10": 5.42, "RPBE": 4.4, "PBEsol": 5.78}}, "agreement_on_the_sign": {"heaped less flat, for the whole cluster (positive if flat is lower)": "all 3 methods agree", "binding per atom, against lone adatoms": "all 3 methods agree"}, "structures_in_r²SCAN+rVV10": {"surface_cell_ang": [[11.35, 0.0], [0.0, 11.35]], "flat": {"shape": "a line", "raised_atoms": 0, "distances_between_neighbours_ang": [2.63], "each_atom's_nearest_in_the_slab_ang": ["C 1.96", "C 1.96"], "heights_over_the_clean_slab's_highest_atom_but_H_ang": [1.78, 1.78], "largest_move_of_a_slab_atom_but_H_ang": 0.17, "bader_charge_e": -1.03, "atoms'_Hirshfeld_moments_muB": [0.0, 0.0], "moment_of_the_cell_muB": 0.0, "work_function_eV": 4.04, "binding_within_the_cluster_lifted_off_and_frozen_eV": 2.94, "binding_of_that_frozen_cluster_to_the_slab_eV": 7.9, "distance_to_its_periodic_image_ang": 9.3, "atoms_from_its_middle_ang": ["Pt -0.73 -1.09 0.00", "Pt 0.73 1.09 0.00"], "nearest_slab_atoms_ang": ["C -0.91 -1.35 -1.93", "C 0.91 1.36 -1.93", "Ta -1.40 0.94 -1.85", "Ta 1.40 -0.93 -1.85", "Ta -0.45 -3.55 -1.93", "Ta -3.10 -1.78 -1.92", "Ta 3.10 1.78 -1.92", "Ta 0.46 3.56 -1.93"]}, "heaped": {"shape": "a line", "raised_atoms": 1, "distances_between_neighbours_ang": [2.33], "each_atom's_nearest_in_the_slab_ang": ["C 4.30", "C 1.98"], "heights_over_the_clean_slab's_highest_atom_but_H_ang": [4.08, 1.75], "largest_move_of_a_slab_atom_but_H_ang": 0.22, "bader_charge_e": -0.86, "atoms'_Hirshfeld_moments_muB": [0.0, 0.0], "moment_of_the_cell_muB": 0.0, "work_function_eV": 4.61, "binding_within_the_cluster_lifted_off_and_frozen_eV": 3.69, "binding_of_that_frozen_cluster_to_the_slab_eV": 5.3, "distance_to_its_periodic_image_ang": 11.4, "atoms_from_its_middle_ang": ["Pt 0.01 0.03 1.16", "Pt -0.01 -0.03 -1.16"], "nearest_slab_atoms_ang": ["C -0.01 -0.05 -3.14", "Ta -0.45 2.17 -3.03", "Ta 2.21 0.39 -3.03", "Ta -2.23 -0.49 -3.03", "Ta 0.43 -2.27 -3.03"]}}, "lone_adatom": {"binding_against_the_free_atom_eV": {"r²SCAN+rVV10": 5.07, "RPBE": 4.15, "PBEsol": 5.4}, "in_r²SCAN+rVV10": {"each_atom's_nearest_in_the_slab_ang": ["C 1.98"], "heights_over_the_clean_slab's_highest_atom_but_H_ang": [1.79], "largest_move_of_a_slab_atom_but_H_ang": 0.13, "bader_charge_e": -0.59, "atoms'_Hirshfeld_moments_muB": [0.0], "moment_of_the_cell_muB": 0.0, "work_function_eV": 3.77}}, "free_atom's_unpaired_electrons": {"r²SCAN+rVV10": 2.0, "RPBE": 2.0, "PBEsol": 2.0}, "bulk_metal_cohesive_energy_eV": {"r²SCAN+rVV10": 6.11, "RPBE": 4.83, "PBEsol": 6.41}, "clean_slab_in_r²SCAN+rVV10": {"work_function_eV": 3.57}, "notes_on_the_results": {"doubts": ["The program questioned the state or energy of the free atom in PBEsol (fractionally_occupied_shell)."]}, "run_times": ["relaxations with a learned potential, and not DFT, 6 runs (105 to 106 atoms): 1 to 10 s each on one shared H100.", "search for a cluster's structures on the learned potential PET-MAD-S v1.6.0, 2 runs (105 to 106 atoms): 208 to 508 s each on 8 vCPUs (AMD EPYC).", "search for a cluster's structures on the learned potential PET-OMat-S v1.0.0, 2 runs (105 to 106 atoms): 133 to 437 s each on 8 vCPUs (AMD EPYC).", "r²SCAN+rVV10 points of a first look at a cluster, in the DFT code, 5 runs (105 to 106 atoms): 190 to 574 s each on 8 vCPUs (AMD EPYC 9755, Intel Xeon).", "r²SCAN+rVV10 points of a first look at a cluster (first steps chosen on PET-OMat-S v1.0.0, corrected to them), in the DFT code, 8 runs (105 to 106 atoms): 178 to 390 s each on 8 vCPUs (AMD EPYC, AMD EPYC 9755, Intel Xeon).", "r²SCAN+rVV10 points of a first look at a cluster (first steps chosen on PET-MAD-S v1.6.0, corrected to them), in the DFT code, 5 runs (105 to 106 atoms): 238 to 633 s each on 8 vCPUs (AMD EPYC 9755, Intel Xeon).", "r²SCAN+rVV10 points that relax a cluster (first steps chosen on PET-OMat-S v1.0.0, corrected to them), in the DFT code, 2 runs (105 to 106 atoms): 259 to 558 s each on 8 vCPUs (Intel Xeon).", "r²SCAN+rVV10 points that relax a cluster, with the search for lower states (first steps chosen on PET-OMat-S v1.0.0, corrected to them), in the DFT code, 2 runs (105 to 106 atoms): 1,104 to 1,511 s each on 32 vCPUs (Intel Xeon).", "r²SCAN+rVV10 points that relax a cluster, with the search for lower states (first steps chosen on PET-MAD-S v1.6.0, corrected to them), in the DFT code, 2 runs (106 atoms): 979 to 986 s each on 32 vCPUs (AMD EPYC, Intel Xeon).", "RPBE points that relax a cluster, with the search for lower states (first steps chosen on PET-OMat-S v1.0.0, corrected to them), in the DFT code (106 atoms): 282 s on 32 vCPUs (AMD EPYC).", "PBEsol points that relax a cluster, with the search for lower states (first steps chosen on PET-OMat-S v1.0.0, corrected to them), in the DFT code (106 atoms): 548 s on 32 vCPUs (Intel Xeon).", "r²SCAN+rVV10 single points of a cluster lifted off its slab, with the search for lower states, in the DFT code, 2 runs (2 atoms): 76 to 86 s each on 8 vCPUs (AMD EPYC, Intel Xeon).", "RPBE points that relax a cluster, with the search for lower states (first steps chosen on PET-MAD-S v1.6.0, corrected to them), in the DFT code (106 atoms): 540 s on 32 vCPUs (AMD EPYC 9755).", "PBEsol points that relax a cluster, with the search for lower states (first steps chosen on PET-MAD-S v1.6.0, corrected to them), in the DFT code (106 atoms): 624 s on 32 vCPUs (Intel Xeon).", "r²SCAN+rVV10 relaxation of a clean slab (104 atoms): 1,177 s on 16 vCPUs (AMD EPYC).", "test of whether clusters break a slab's bonds, on the learned potential PET-MAD-S v1.6.0 (108 atoms): 181 s on 4 vCPUs (AMD EPYC).", "test of whether clusters break a slab's bonds, on the learned potential PET-OMat-S v1.0.0 (108 atoms): 90 s on 4 vCPUs (Intel Xeon).", "drawing of a cluster's random starts, 14 runs (105 to 110 atoms): 3 to 5 s each on 4 vCPUs (AMD EPYC, Intel Xeon).", "r²SCAN+rVV10 points that relax a cluster, with the search for lower states, in the DFT code (105 atoms): 4,459 s on 32 vCPUs (Intel Xeon).", "RPBE relaxation of a clean slab, 2 runs (104 atoms): 43 to 928 s each on 16 vCPUs (AMD EPYC, Intel Xeon).", "RPBE points that relax a cluster, with the search for lower states, in the DFT code (105 atoms): 317 s on 32 vCPUs (Intel Xeon).", "PBEsol relaxation of a clean slab, 2 runs (104 atoms): 40 to 689 s each on 16 vCPUs (AMD EPYC, Intel Xeon).", "PBEsol points that relax a cluster, with the search for lower states, in the DFT code (105 atoms): 836 s on 32 vCPUs (Intel Xeon).", "r²SCAN+rVV10 single point of a clean slab, with the search for lower states, in the DFT code (104 atoms): 1,805 s on 16 vCPUs (Intel Xeon).", "r²SCAN+rVV10 states of a free atom in the DFT code (1 atoms): 323 s on 8 vCPUs (AMD EPYC).", "r²SCAN+rVV10 relaxation of a bulk metal in the DFT code (1 atoms): 10 s on 8 vCPUs (AMD EPYC).", "RPBE single point of a clean slab, with the search for lower states, in the DFT code (104 atoms): 477 s on 16 vCPUs (AMD EPYC).", "RPBE states of a free atom in the DFT code (1 atoms): 24 s on 8 vCPUs (AMD EPYC).", "RPBE relaxation of a bulk metal in the DFT code (1 atoms): 8 s on 8 vCPUs (AMD EPYC).", "PBEsol single point of a clean slab, with the search for lower states, in the DFT code (104 atoms): 476 s on 16 vCPUs (AMD EPYC).", "PBEsol states of a free atom in the DFT code (1 atoms): 16 s on 8 vCPUs (AMD EPYC).", "PBEsol relaxation of a bulk metal in the DFT code (1 atoms): 7 s on 8 vCPUs (AMD EPYC)."]}